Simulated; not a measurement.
{"material": "amorphous Si₈₃Ta₁₇ oxynitride with 5% N", "family": "silicate, aluminate and oxynitride glasses", "design": {"Al": 0, "Mg": 0, "Sr": 0, "La": 0, "Y": 0, "Sc": 0, "Ta": 17, "Ti": 0, "nitrogen": 5}, "nominal_atomic_percent": {"Si": 27.36, "Ta": 5.6, "O": 63.69, "N": 3.35}, "method": "One small cell of this glass, which a learned potential quenched from the melt. r²SCAN in the DFT code relaxed the atoms without spin, in a cell whose volume the potential had set, and HSE06 was run on the result. A gap lies between a cell's highest filled and lowest empty levels at Γ, so tail and defect states count. The formation energy is from the elements' crystals and O₂ and N₂ molecules, with no correction. The quench is many orders of magnitude faster than any real melt's, and the glass has no hydrogen or pores, so a deposited film may be denser or lighter. This composition may crystallise, unmix or lose nitrogen when it is really melted.", "check_against_measurements": "None of these values has been checked against measurements.", "atoms_in_the_cell": {"N": 3, "O": 52, "Si": 22, "Ta": 5}, "shows_crystalline_order": false, "formation_energy_ev_per_atom": -2.753, "r2scan_gap_ev": 2.623, "hse06_gap_ev": 3.728, "relaxation": {"converged": true, "steps": 9, "energy_change_ev": -0.228, "largest_force_left_ev_per_angstrom": 0.033}, "structure_from_the_learned_potential": {"cubic_cell_side_angstrom": 10.79, "positions_angstrom": {"N": [[4.845, 2.321, 5.041], [7.326, 0.288, 7.919], [10.268, 9.472, 1.029]], "O": [[8.903, 3.189, 7.3], [0.818, 0.688, 4.097], [10.403, 10.535, 6.402], [5.092, 8.192, 5.479], [3.08, 1.383, 3.148], [6.892, 8.361, 7.591], [9.83, 2.049, 5.246], [5.47, 1.241, 2.521], [7.967, 6.274, 2.721], [3.268, 3.619, 7.031], [9.655, 4.009, 0.937], [2.825, 0.717, 10.726], [4.423, 1.269, 7.602], [7.673, 7.316, 5.414], [1.671, 5.905, 4.065], [5.416, 5.386, 1.815], [4.367, 3.125, 0.715], [7.713, 10.005, 1.711], [9.735, 4.723, 5.26], [9.484, 2.265, 9.767], [0.874, 8.867, 8.269], [0.637, 3.577, 6.93], [3.594, 5.622, 10.649], [5.567, 1.255, 10.059], [7.13, 9.213, 10.036], [5.153, 10.05, 0.88], [6.366, 7.77, 1.282], [1.735, 3.362, 4.134], [7.201, 4.718, 4.668], [10.396, 7.277, 4.443], [9.218, 4.844, 9.275], [9.671, 6.764, 0.168], [2.93, 4.688, 2.199], [4.025, 4.897, 4.604], [2.012, 2.539, 8.961], [7.16, 3.116, 9.282], [1.405, 7.17, 6.415], [2.446, 8.377, 4.398], [3.05, 9.26, 6.71], [0.583, 0.405, 9.04], [3.035, 7.346, 8.568], [2.461, 1.463, 5.81], [0.75, 2.101, 0.42], [1.429, 7.286, 10.533], [5.763, 5.984, 6.621], [9.33, 1.317, 1.53], [9.351, 10.566, 3.689], [1.768, 5.124, 8.801], [9.347, 9.386, 8.712], [7.478, 5.48, 0.336], [6.04, 3.278, 7.056], [4.322, 10.404, 4.5]], "Si": [[6.769, 6.249, 1.569], [2.647, 4.682, 3.772], [9.233, 10.519, 2.01], [6.583, 9.304, 0.78], [7.577, 9.548, 8.514], [1.898, 3.756, 7.929], [3.814, 2.161, 6.41], [8.676, 3.359, 8.869], [6.305, 7.493, 6.33], [1.978, 1.767, 4.274], [10.66, 10.176, 7.983], [3.734, 9.068, 5.215], [1.544, 1.398, 9.976], [1.241, 7.258, 4.786], [10.016, 3.386, 6.153], [4.119, 4.679, 1.106], [10.209, 0.504, 4.884], [9.957, 2.424, 0.531], [2.473, 6.297, 9.7], [2.152, 8.147, 7.476], [9.036, 5.258, 0.042], [4.573, 1.128, 3.858]], "Ta": [[6.194, 1.717, 8.297], [5.641, 4.32, 5.545], [10.592, 8.31, 10.454], [8.745, 6.149, 4.441], [4.538, 1.145, 0.766]]}}, "structure_relaxed_by_dft": {"cubic_cell_side_angstrom": 10.79, "positions_angstrom": {"N": [[4.791, 2.311, 5.0], [7.307, 0.318, 7.967], [10.245, 9.493, 0.987]], "O": [[8.959, 3.176, 7.329], [0.801, 0.687, 4.018], [10.417, 10.532, 6.377], [5.101, 8.173, 5.534], [3.103, 1.267, 3.086], [6.892, 8.372, 7.63], [9.844, 2.052, 5.245], [5.482, 1.228, 2.497], [7.94, 6.295, 2.753], [3.302, 3.583, 6.976], [9.691, 4.021, 0.954], [2.82, 0.723, 10.655], [4.415, 1.247, 7.588], [7.69, 7.282, 5.489], [1.663, 5.825, 4.229], [5.395, 5.39, 1.808], [4.271, 3.126, 0.781], [7.707, 9.998, 1.745], [9.703, 4.716, 5.263], [9.42, 2.272, 9.817], [0.903, 8.926, 8.313], [0.676, 3.613, 6.865], [3.581, 5.628, 10.633], [5.569, 1.316, 10.106], [7.197, 9.234, 10.073], [5.162, 10.068, 0.843], [6.378, 7.762, 1.267], [1.821, 3.303, 4.085], [7.175, 4.764, 4.686], [10.408, 7.264, 4.443], [9.209, 4.838, 9.302], [9.61, 6.794, 0.165], [2.88, 4.798, 2.198], [4.09, 4.893, 4.548], [1.993, 2.583, 8.945], [7.118, 3.168, 9.231], [1.372, 7.235, 6.461], [2.473, 8.325, 4.416], [3.059, 9.283, 6.709], [0.538, 0.479, 8.981], [3.057, 7.39, 8.575], [2.435, 1.381, 5.774], [0.739, 2.072, 0.412], [1.385, 7.263, 10.485], [5.773, 5.966, 6.678], [9.336, 1.317, 1.558], [9.341, 10.548, 3.71], [1.819, 5.152, 8.727], [9.356, 9.396, 8.701], [7.483, 5.439, 0.383], [6.164, 3.177, 6.947], [4.36, 10.375, 4.508]], "Si": [[6.753, 6.236, 1.579], [2.678, 4.67, 3.79], [9.215, 10.526, 2.026], [6.58, 9.303, 0.794], [7.57, 9.573, 8.537], [1.936, 3.774, 7.869], [3.787, 2.088, 6.365], [8.653, 3.361, 8.885], [6.295, 7.475, 6.394], [2.02, 1.708, 4.218], [10.665, 10.197, 7.957], [3.752, 9.058, 5.224], [1.534, 1.42, 9.944], [1.254, 7.234, 4.83], [10.027, 3.392, 6.152], [4.074, 4.699, 1.12], [10.229, 0.523, 4.865], [9.957, 2.426, 0.546], [2.476, 6.315, 9.673], [2.166, 8.196, 7.498], [9.042, 5.254, 0.061], [4.596, 1.101, 3.839]], "Ta": [[6.157, 1.727, 8.315], [5.645, 4.322, 5.582], [10.547, 8.32, 10.422], [8.732, 6.152, 4.462], [4.498, 1.149, 0.777]]}}, "run_times": ["a learned potential's quench at 7 K/ps in LAMMPS, 4 melts to a run, 4 runs (400 to 401 atoms): 3,782 to 4,994 s each on 4 vCPUs (AMD EPYC).", "a learned potential's quench of 6 small cells in LAMMPS (82 atoms): 264 s on 4 vCPUs (AMD EPYC).", "r²SCAN relaxation, 6 runs (79 to 82 atoms): 43 to 122 s each on 16 vCPUs (AMD EPYC, Intel Xeon).", "r²SCAN single point, 6 runs (79 to 82 atoms): 6 to 11 s each on 16 vCPUs (AMD EPYC).", "HSE06 single point, 6 runs (79 to 82 atoms): 15 to 27 s each on 16 vCPUs (AMD EPYC)."]}